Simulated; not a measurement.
{"material": "amorphous Si₅₁La₄₉ oxynitride with 14% N", "family": "silicate, aluminate and oxynitride glasses", "design": {"Al": 0, "Mg": 0, "Sr": 0, "La": 49, "Y": 0, "Sc": 0, "Ta": 0, "Ti": 0, "nitrogen": 14}, "nominal_atomic_percent": {"Si": 19.32, "La": 18.56, "O": 53.43, "N": 8.7}, "method": "One small cell of this glass, which a learned potential quenched from the melt. r²SCAN in the DFT code relaxed the atoms without spin, in a cell whose volume the potential had set, and HSE06 was run on the result. A gap lies between a cell's highest filled and lowest empty levels at Γ, so tail and defect states count. The formation energy is from the elements' crystals and O₂ and N₂ molecules, with no correction. The quench is many orders of magnitude faster than any real melt's, and the glass has no hydrogen or pores, so a deposited film may be denser or lighter. This composition may crystallise, unmix or lose nitrogen when it is really melted.", "check_against_measurements": "None of these values has been checked against measurements.", "atoms_in_the_cell": {"La": 15, "N": 7, "O": 44, "Si": 16}, "shows_crystalline_order": false, "formation_energy_ev_per_atom": -3.071, "r2scan_gap_ev": 4.109, "hse06_gap_ev": 5.141, "relaxation": {"converged": true, "steps": 8, "energy_change_ev": -0.138, "largest_force_left_ev_per_angstrom": 0.055}, "structure_from_the_learned_potential": {"cubic_cell_side_angstrom": 10.619, "positions_angstrom": {"La": [[5.798, 1.273, 6.717], [3.803, 10.089, 3.99], [7.722, 9.388, 4.168], [9.146, 0.109, 7.949], [0.025, 5.485, 2.003], [5.297, 6.226, 5.087], [2.354, 9.489, 0.515], [7.453, 2.922, 3.814], [0.487, 7.717, 6.155], [0.265, 3.587, 5.892], [5.963, 9.003, 8.857], [1.232, 2.704, 9.746], [5.75, 7.161, 1.616], [5.795, 2.579, 10.037], [3.125, 6.197, 9.639]], "N": [[2.286, 1.982, 7.358], [3.668, 3.249, 2.755], [1.214, 0.614, 4.001], [3.028, 7.926, 5.189], [3.688, 6.035, 3.169], [7.885, 6.701, 5.21], [8.148, 4.07, 6.494]], "O": [[6.659, 5.516, 3.129], [7.94, 6.553, 7.816], [5.623, 8.4, 3.698], [2.321, 7.636, 7.774], [2.568, 8.481, 2.629], [10.138, 9.042, 0.396], [6.775, 6.805, 10.119], [9.906, 9.498, 5.123], [0.823, 3.365, 3.625], [7.955, 9.693, 9.814], [9.404, 0.92, 0.163], [7.22, 10.041, 7.025], [3.507, 2.485, 0.136], [1.547, 1.744, 1.601], [10.195, 8.495, 8.394], [9.836, 1.425, 5.767], [9.427, 6.515, 10.074], [7.532, 2.071, 8.289], [6.757, 0.876, 4.533], [3.498, 9.948, 7.063], [9.676, 1.765, 2.605], [7.538, 2.569, 1.294], [10.131, 5.743, 6.58], [1.051, 6.621, 3.882], [4.741, 3.295, 7.815], [7.88, 4.429, 9.283], [0.988, 10.343, 6.674], [1.767, 0.152, 9.178], [10.061, 3.462, 0.63], [3.077, 3.94, 5.675], [3.801, 0.503, 1.882], [7.977, 9.895, 1.883], [8.731, 7.082, 2.566], [4.18, 8.182, 10.523], [5.461, 3.747, 4.793], [2.343, 4.432, 8.236], [9.981, 2.935, 8.236], [4.005, 1.584, 4.937], [4.663, 5.142, 0.806], [4.874, 7.599, 7.164], [5.369, 0.603, 9.044], [1.233, 7.373, 10.353], [9.087, 4.706, 3.665], [2.14, 4.921, 1.054]], "Si": [[8.789, 10.003, 0.53], [10.379, 7.863, 9.854], [3.989, 3.131, 4.475], [0.673, 1.873, 3.038], [9.112, 2.247, 1.113], [3.207, 3.384, 7.294], [2.56, 7.207, 3.682], [0.205, 0.233, 5.254], [8.131, 6.057, 3.653], [3.524, 4.836, 1.968], [3.214, 1.995, 1.651], [8.475, 5.739, 6.476], [3.433, 8.248, 6.787], [2.222, 0.343, 7.619], [7.985, 6.079, 9.371], [8.419, 3.415, 8.028]]}}, "structure_relaxed_by_dft": {"cubic_cell_side_angstrom": 10.619, "positions_angstrom": {"La": [[5.821, 1.387, 6.69], [3.822, 10.069, 4.027], [7.721, 9.413, 4.146], [9.121, 0.08, 7.894], [0.01, 5.475, 1.986], [5.327, 6.221, 5.128], [2.336, 9.492, 0.557], [7.395, 2.936, 3.716], [0.489, 7.747, 6.143], [0.275, 3.629, 5.888], [5.917, 9.054, 8.848], [1.244, 2.647, 9.728], [5.774, 7.131, 1.638], [5.786, 2.608, 10.018], [3.135, 6.2, 9.628]], "N": [[2.394, 1.952, 7.449], [3.664, 3.238, 2.773], [1.198, 0.578, 3.958], [3.039, 7.902, 5.206], [3.734, 6.026, 3.175], [7.878, 6.706, 5.196], [8.153, 4.087, 6.512]], "O": [[6.654, 5.464, 3.166], [7.933, 6.579, 7.812], [5.646, 8.382, 3.738], [2.279, 7.627, 7.783], [2.642, 8.461, 2.631], [10.132, 9.04, 0.384], [6.74, 6.803, 10.103], [9.871, 9.548, 5.217], [0.82, 3.353, 3.608], [7.95, 9.686, 9.776], [9.413, 0.917, 0.136], [7.175, 10.055, 6.992], [3.513, 2.469, 0.155], [1.541, 1.755, 1.585], [10.201, 8.481, 8.377], [9.895, 1.465, 5.785], [9.394, 6.542, 10.075], [7.563, 2.075, 8.292], [6.752, 0.898, 4.511], [3.556, 9.891, 7.11], [9.658, 1.767, 2.589], [7.539, 2.552, 1.257], [10.133, 5.774, 6.555], [1.066, 6.636, 3.843], [4.746, 3.434, 7.829], [7.898, 4.444, 9.29], [1.084, 10.344, 6.626], [1.774, 0.098, 9.167], [10.055, 3.458, 0.611], [3.039, 3.925, 5.689], [3.794, 0.5, 1.918], [7.972, 9.912, 1.848], [8.632, 7.066, 2.533], [4.143, 8.197, 10.515], [5.435, 3.705, 4.838], [2.281, 4.419, 8.228], [10.001, 2.963, 8.234], [3.97, 1.568, 4.962], [4.677, 5.108, 0.807], [4.839, 7.525, 7.237], [5.344, 0.666, 9.008], [1.217, 7.358, 10.369], [9.099, 4.714, 3.671], [2.155, 4.929, 1.078]], "Si": [[8.783, 10.004, 0.498], [10.376, 7.859, 9.843], [3.962, 3.107, 4.5], [0.661, 1.86, 3.023], [9.116, 2.241, 1.091], [3.208, 3.404, 7.322], [2.59, 7.186, 3.68], [0.228, 0.252, 5.258], [8.119, 6.04, 3.654], [3.543, 4.826, 1.98], [3.208, 1.986, 1.665], [8.474, 5.762, 6.47], [3.427, 8.2, 6.82], [2.281, 0.308, 7.63], [7.963, 6.097, 9.362], [8.437, 3.428, 8.042]]}}, "run_times": ["a learned potential's quench at 7 K/ps in LAMMPS, 4 melts to a run, 4 runs (401 to 404 atoms): 2,906 to 3,368 s each on 4 vCPUs (Intel Xeon).", "a learned potential's quench of 6 small cells in LAMMPS (79 atoms): 244 s on 4 vCPUs (AMD EPYC).", "r²SCAN relaxation, 6 runs (79 to 82 atoms): 41 to 98 s each on 16 vCPUs (Intel Xeon).", "r²SCAN single point, 6 runs (79 to 82 atoms): 8 to 13 s each on 16 vCPUs (Intel Xeon).", "HSE06 single point, 6 runs (79 to 82 atoms): 26 to 56 s each on 16 vCPUs (Intel Xeon)."]}